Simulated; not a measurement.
{"material": "I-42m Cu₂WS₄(001) on Cmc2₁ SrBi₂Ta₂O₉(100)", "family": "junctions of semiconductors and insulators", "design": {"substrate": "SrBi2Ta2O9", "film": "Cu2WS4", "fit": 1}, "method": "One abrupt interface between two stoichiometric slabs in vacuum, at 0 K, with the film strained to the substrate. Indices are on the axes of each space group's standard setting. Each crystal was relaxed beforehand in r²SCAN+rVV10 in VASP. The learned potential PET-MAD ranked its faces and endings, and with D3 chose the arrangement, and but for magnetic metals and some other magnets set the film's thinning and inner displacements and each slab's far face, which DFT holds as they are. r²SCAN+rVV10 in our DFT code (PAW, 480 eV, dipole correction) relaxed up to 6 Å on each side of the interface, and the same atoms of each slab alone, for up to three pairs of endings. The values are those of the pair with the highest work of separation less the cost of its two cuts, which is the potential's less what the bare slabs gain in DFT. Band edges are those of the unstrained bulk crystals in HSE06, plus any spin–orbit shift from r²SCAN in VASP, lined up by the atoms' potentials in each slab's middle, and followed to the interface along any field there.", "check_against_measurements": {"summary": "The valence offsets were compared with published measurements on 103 pairs, whatever face was measured, and the conduction offsets on 40, many of them derived from measured gaps. They were 0.91 and 0.93 eV off (root mean square). Half of the valence offsets were within 0.38 eV, but 19 missed by over 1 eV, and the worst by 3.9 eV. Sorted afterwards, those with a face that is said to be made neutral by a partly filled plane, or with a warning of a field, did no better than predicting no change, and those with a gap of over 6 eV were about 1.2 eV off. The work and the dipole are unchecked. About a fifth of the library was added after this comparison: most of its magnets, ordered alloys and semimetals, every crystal of over 24 atoms, and those with Pr, Nd or a noble gas.", "properties": {"valence offset": {"bar": "missed, with a mean error in a change of 0.92 eV, against a bar of 0.35 and 1.76 for predicting no change", "least_change_taken_as_resolved": "0.95 eV"}, "conduction offset": {"bar": "missed, with a mean error in a change of 0.70 eV, against a bar of 0.35 and 1.42 for predicting no change", "least_change_taken_as_resolved": "0.95 eV"}}}, "known_limit": "Our DFT code often warns that a k-mesh, which is shifted off Γ, lacks the crystal's symmetry. For 107 bulk crystals with that warning, the HSE06 gaps were within 0.1 eV of VASP's. Its effect on the slabs is untested.", "warnings": ["Only those faces of SrBi₂Ta₂O₉ that have small cells were tried, so it may have one of lower energy.", "Nothing tests how far the two crystals would react in time, or whether this interface could be grown. Other faces, endings or oxygen contents can give very different values."], "caution": "Some of these results are doubtful; see the notes after them.", "substrate": {"formula": "SrBi2Ta2O9", "space_group": "Cmc2_1", "lattice_lengths_A": [24.755, 5.533, 5.518], "face": "(100)", "cells_in_the_ending": 1, "outer_planes_before_relaxing": "O₂, Bi₂ at 1.3 Å, O₂ at 2.3 Å (the cut goes through a plane of O₄, and leaves it partly filled, with O₂)", "on_the_relaxed_bare_face": "each element's outermost atom lies at a depth of 0.0 Å for O, 1.1 Å for Bi, 4.2 Å for Ta and 6.3 Å for Sr", "hse06_gap_eV": 3.74, "r2scan_rvv10_gap_without_spin_orbit_coupling_eV": 2.9, "spin_orbit_coupling_included": true, "bare_ionisation_energy_eV": 8.59, "bare_electron_affinity_eV": 4.86}, "film": {"formula": "Cu2WS4", "space_group": "I-42m", "lattice_lengths_A": [5.397, 5.397, 10.104], "face": "(001)", "cells_in_the_ending": 1, "outer_planes_before_relaxing": "S₂, Cu₂W at 1.3 Å, S₂ at 2.6 Å", "on_the_relaxed_bare_face": "each element's outermost atom lies at a depth of 0.0 Å for S, 1.3 Å for W and 1.3 Å for Cu", "note": "The lattice lengths are the unstrained crystal's, and the bare levels the strained film's.", "hse06_gap_eV": 2.3, "r2scan_rvv10_gap_without_spin_orbit_coupling_eV": 1.61, "spin_orbit_coupling_included": true, "bare_ionisation_energy_eV": 6.29, "bare_electron_affinity_eV": 3.99}, "fit": "1 cell of Cu₂WS₄(001) on 1 of SrBi₂Ta₂O₉(100), with [100] along [001], in 30.5 Å² and 84 atoms; the film is strained by +2.5% and +2.2% in the plane and −2.6% along its normal", "values": {"valence_offset_eV": 1.59, "conduction_offset_eV": 0.16, "work_of_separation_J_per_m2": 0.31, "shortest_distance_across_A": 3.0, "interface_dipole_eV": -0.72, "alignment": "staggered (type II), with the lower conduction edge in SrBi₂Ta₂O₉ and the higher valence edge in Cu₂WS₄"}, "standard_errors": {}, "definitions": {"valence_offset_eV": "The film's valence edge less the substrate's.", "conduction_offset_eV": "The film's conduction edge less the substrate's.", "work_of_separation_J_per_m2": "The energy to part the interface into two relaxed slabs, with the film still strained.", "shortest_distance_across_A": "The shortest distance between an atom of the substrate and one of the film.", "interface_dipole_eV": "How far joining raises the film's levels against the substrate's, from where a common vacuum level puts them."}, "search": ["the learned potential PET-MAD, with D3's dispersion, relaxed 32 placings, and has a work of separation of 0.29 J/m² for this one", "SrBi₂Ta₂O₉ ends, before relaxing and in one cell of its face, in O₂, Bi₂ at 1.3 Å, O₂ at 2.3 Å (the cut goes through a plane of O₄, and leaves it partly filled, with O₂)", "Cu₂WS₄ ends, before relaxing and in one cell of its face, in S₂, Cu₂W at 1.3 Å, S₂ at 2.6 Å"], "other_endings": [], "bonding": "shortest distance across 3.00 Å (S–O, the film's atom first); contacts within 1.17 times their covalent radii and 0.7 Å of both atoms' shortest: none", "structure": {"cell_A": [[5.518, 0.0, 0.0], [0.0, 5.533, 0.0], [0.0, 0.0, 57.6]], "symbols": "O O Bi Bi O O Ta Ta O O O O Sr Sr O O O O O O Ta Ta O O Bi Bi O O O O Bi Bi O O Ta Ta O O O O Sr Sr O O O O Ta Ta O O O O Bi Bi O O S S Cu Cu W S S S S Cu Cu W S S S S Cu Cu W S S S S Cu Cu W S S", "substrate_atoms": 56, "positions_from_the_learned_potential_A": [[1.39, 0.34, 6.54], [4.15, 5.21, 6.54], [5.3, 0.95, 7.65], [2.54, 4.6, 7.64], [2.87, 0.78, 8.95], [0.11, 4.76, 8.95], [2.83, 1.35, 10.75], [0.07, 4.18, 10.75], [4.29, 2.71, 10.69], [1.53, 2.82, 10.7], [1.44, 0.04, 11.21], [4.2, 5.49, 11.21], [2.79, 4.14, 12.83], [0.03, 1.39, 12.83], [0.13, 3.92, 12.83], [2.89, 1.61, 12.83], [4.17, 5.45, 14.54], [1.41, 0.08, 14.54], [1.6, 2.88, 14.93], [4.36, 2.65, 14.93], [0.07, 4.16, 14.93], [2.83, 1.37, 14.93], [0.15, 4.5, 16.78], [2.91, 1.03, 16.78], [2.55, 4.32, 17.77], [5.3, 1.22, 17.77], [1.3, 2.82, 18.98], [4.06, 2.71, 18.98], [4.06, 5.48, 19.05], [1.3, 0.05, 19.05], [5.3, 3.98, 20.26], [2.55, 1.55, 20.26], [2.91, 3.8, 21.25], [0.15, 1.73, 21.25], [2.83, 4.14, 23.1], [0.07, 1.39, 23.1], [4.36, 5.42, 23.1], [1.6, 0.12, 23.1], [1.41, 2.85, 23.49], [4.17, 2.68, 23.49], [2.79, 1.37, 25.2], [0.03, 4.16, 25.2], [0.13, 1.16, 25.2], [2.89, 4.38, 25.2], [4.2, 2.72, 26.8], [1.44, 2.81, 26.8], [0.09, 1.42, 27.28], [2.85, 4.11, 27.29], [1.53, 0.04, 27.36], [4.29, 5.49, 27.36], [0.05, 2.05, 29.06], [2.82, 3.49, 29.06], [3.28, 1.8, 30.43], [0.51, 3.74, 30.4], [4.3, 3.26, 31.43], [1.53, 2.29, 31.42], [0.93, 1.42, 51.06], [3.85, 4.03, 51.06], [5.16, 5.49, 49.78], [2.39, 2.73, 49.78], [5.15, 2.72, 49.8], [0.93, 4.02, 48.53], [3.85, 1.42, 48.53], [3.69, 4.18, 46.07], [1.09, 1.27, 46.07], [2.39, 2.73, 44.81], [5.15, 5.49, 44.82], [2.39, 5.49, 44.82], [3.7, 1.26, 43.56], [1.09, 4.19, 43.56], [0.93, 1.42, 41.15], [3.85, 4.03, 41.15], [5.15, 5.49, 39.9], [2.39, 2.72, 39.9], [5.15, 2.73, 39.9], [0.94, 4.03, 38.64], [3.85, 1.42, 38.64], [3.67, 4.18, 36.2], [1.1, 1.28, 36.2], [2.39, 2.73, 34.9], [5.14, 5.5, 34.98], [2.38, 5.5, 34.95], [3.71, 1.25, 33.69], [1.05, 4.21, 33.7]], "relaxed_positions_A": [[1.39, 0.34, 6.54], [4.15, 5.21, 6.54], [5.3, 0.95, 7.65], [2.54, 4.6, 7.64], [2.87, 0.78, 8.95], [0.11, 4.76, 8.95], [2.83, 1.35, 10.75], [0.07, 4.18, 10.75], [4.29, 2.71, 10.69], [1.53, 2.82, 10.7], [1.44, 0.04, 11.21], [4.2, 5.49, 11.21], [2.79, 4.14, 12.83], [0.03, 1.39, 12.83], [0.13, 3.92, 12.83], [2.89, 1.61, 12.83], [4.17, 5.45, 14.54], [1.41, 0.08, 14.54], [1.6, 2.88, 14.93], [4.36, 2.65, 14.93], [0.07, 4.16, 14.93], [2.83, 1.37, 14.93], [0.15, 4.5, 16.78], [2.91, 1.03, 16.78], [2.55, 4.32, 17.77], [5.3, 1.22, 17.77], [1.3, 2.82, 18.98], [4.06, 2.71, 18.98], [4.06, 5.48, 19.05], [1.3, 0.05, 19.05], [5.3, 3.98, 20.26], [2.55, 1.55, 20.26], [2.91, 3.8, 21.25], [0.15, 1.73, 21.25], [2.83, 4.14, 23.1], [0.07, 1.39, 23.1], [4.36, 5.42, 23.1], [1.6, 0.12, 23.1], [1.41, 2.85, 23.49], [4.17, 2.68, 23.49], [2.79, 1.37, 25.2], [0.03, 4.16, 25.2], [0.13, 1.16, 25.2], [2.89, 4.38, 25.2], [4.2, 2.73, 26.81], [1.44, 2.8, 26.81], [0.09, 1.42, 27.28], [2.85, 4.11, 27.28], [1.52, 0.03, 27.36], [4.28, 5.5, 27.36], [0.04, 2.05, 29.06], [2.81, 3.48, 29.06], [3.26, 1.8, 30.42], [0.5, 3.75, 30.38], [4.31, 3.23, 31.43], [1.54, 2.33, 31.42], [0.92, 1.44, 51.05], [3.83, 4.05, 51.05], [5.14, 5.51, 49.78], [2.38, 2.75, 49.78], [5.14, 2.74, 49.79], [0.92, 4.04, 48.52], [3.84, 1.44, 48.53], [3.68, 4.2, 46.06], [1.07, 1.28, 46.06], [2.38, 2.75, 44.81], [5.14, 5.51, 44.81], [2.38, 5.51, 44.81], [3.69, 1.28, 43.56], [1.08, 4.21, 43.55], [0.92, 1.44, 41.15], [3.83, 4.05, 41.14], [5.14, 5.51, 39.89], [2.38, 2.74, 39.89], [5.14, 2.75, 39.89], [0.93, 4.05, 38.64], [3.83, 1.44, 38.64], [3.67, 4.2, 36.21], [1.09, 1.3, 36.21], [2.38, 2.74, 34.92], [5.14, 5.51, 34.97], [2.38, 5.51, 34.95], [3.7, 1.27, 33.69], [1.05, 4.22, 33.7]], "largest_force_eV_per_A": 0.075}, "notes_on_the_results": {"warnings": ["SrBi₂Ta₂O₉'s bare levels, and so the dipole, are those of its partly filled plane, and may be far from a real surface's. So may the line-up, where the crystals hardly bond.", "In the slab of Cu₂WS₄, the elements' potentials have shifted from the bulk's by amounts that differ by 0.32 eV, and their mean places its edges."]}, "run_times": ["structure search with the learned potential PET-MAD and D3 (84 atoms): 239 s on 16 vCPUs (AMD EPYC).", "r²SCAN+rVV10 potentials and edges of a bulk crystal in our DFT code, 2 runs (7 to 28 atoms): 9 to 16 s each on 16 vCPUs (AMD EPYC).", "HSE06 band edges of a bulk crystal in our DFT code (28 atoms): 33 s on 60 vCPUs (AMD EPYC).", "HSE06 band edges of a bulk crystal in our DFT code (7 atoms): 12 s on 16 vCPUs (AMD EPYC).", "r²SCAN+rVV10 relaxation of a slab in our DFT code, 3 runs (28 to 84 atoms): 47 to 488 s each on 16 vCPUs (Intel Xeon).", "r²SCAN+rVV10 single point of a slab in our DFT code, 3 runs (28 to 84 atoms): 25 to 133 s each on 16 vCPUs (Intel Xeon)."]}